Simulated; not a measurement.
{"property": "nucleation of a metal on a surface: a small cluster, flat against heaped", "metal": "Cu", "atoms": 4, "substrate": "W(110), with half a layer of O in threefold hollows (2×1)", "series": ["Cu clusters on W(110), with half a layer of O in threefold hollows (2×1), by the number of atoms", "Clusters of 4 atoms on W(110), with half a layer of O in threefold hollows (2×1), by the metal", "Clusters of 4 Cu atoms, by the substrate"], "slab": "The slab was cut from the bulk crystal, with 4 atomic layers. The lowest 2 are held at the bulk's places. Its cell has 72 atoms.", "method": "Plane-wave PAW DFT, with a dipole correction, a 3×3 k-mesh and 0.15 eV of Gaussian smearing, from which the energies are extrapolated to none. r²SCAN+rVV10 (cutoff 570 eV) chose the structures. RPBE (510 eV) and PBEsol (510 eV) relaxed those again wherever they give a value, with no wider search. All are on r²SCAN+rVV10's lattice. In the DFT code each final energy had a search for lower electronic states with collinear spins, which doesn't try every magnetic order. There is no spin–orbit, zero-point or thermal term, and no vibrations were calculated. The free atom is in each method's lowest state, which needn't be the real atom's.", "search": "The learned potentials PET-MAD-S v1.6.0 and PET-OMat-S v1.0.0 (with D3) and a third one relaxed 450 random, grown and altered starts, and any that split or came within 4.3 Å of its periodic image was dropped. r²SCAN+rVV10 at 450 eV on a 2×2 k-mesh shifted off Γ began to relax 20 of their low structures, and went on with 7, of which 3 had the full settings. A potential also chose some of the relaxations' steps, but every structure here ends on DFT's own forces (at most 0.06 eV/Å, or 0.08 in the other relaxed methods).", "definitions": "A cluster is heaped if an atom sits on top of others, or stands over 1.2 Å above one and clearly further from the slab, so an upright one counts. Any other is called flat, and can be tilted, puckered or even three-dimensional. Either may be a saddle. One under which a bond of the slab has parted counts apart, as reacted. Reactions, alloying and defects weren't searched for. But for their difference, the energies are of the lower of flat and heaped, and a positive binding is a gain.", "known_errors": "This method missed our own marks against measurements. In r²SCAN+rVV10, dimers' binding on metals had a median error of 47% (0.09 eV; always guessing the measured median gives 34%), too strong in 6 of 14, with the right sign in 10 of 11 changes over 0.1 eV. Lone atoms' binding, nearly all on metals, had a median error of 26% (0.53 eV; always guessing the measured median gives 15%), too strong in 21 of 26, with the right sign in 48 of 62 changes over 0.1 eV. Whether the flat cluster of six is the lower gave the observed wetting in 50 of 59 pairs, and wrongly said 'wets' in 9 and 'does not wet' in 0, while guessing that metals alone are wetted gets 50. No nitride, silica or passivated face was among these. A search of twice the effort from another seed, on 25 random pairs of this sort, ended over 0.1 eV lower for 8 of 129 structures and as much higher for 1 (by at most 1.2 eV, or 11% of that one's binding against free atoms). It found 6 forms that the first hadn't, and missed 3. With a denser mesh (and a metal one layer thicker) or a wider sheet, the binding per atom of 12 clusters of four against free atoms moved by at most 0.09 eV (2%). Heaped less flat moved by at most 0.11 eV (10% of its mean size), but for one case whose new search missed the lowest heap, by 2.0 eV.", "doubts": ["Some of these results are doubtful; see the notes after them."], "energies_eV": {"heaped less flat, for the whole cluster (positive if flat is lower)": {"r²SCAN+rVV10": 0.51}, "binding per atom, against lone adatoms": {"r²SCAN+rVV10": 0.17}, "binding of the last atom, against a lone adatom": {"r²SCAN+rVV10": -0.08}, "energy per atom over the bulk metal": {"r²SCAN+rVV10": 0.78}, "binding per atom, against free atoms": {"r²SCAN+rVV10": 3.36}, "binding against two clusters, of 2 and 2 atoms": {"r²SCAN+rVV10": -0.04}}, "changes_of_form": ["In RPBE the flat cluster reacted with the surface.", "In PBEsol the flat cluster reacted with the surface."], "reacted_over_the_lowest_intact_in_r²SCAN+rVV10_eV": -0.03, "structures_in_r²SCAN+rVV10": {"surface_cell_ang": [[10.95, 0.0], [-3.65, 10.32]], "flat": {"shape": "planar", "raised_atoms": 0, "distances_between_neighbours_ang": [2.26, 2.44, 2.44, 2.7], "each_atom's_nearest_in_the_slab_ang": ["O 1.95", "W 2.57, W 2.60, W 2.63, O 2.74", "O 2.12", "O 2.45, W 2.48, W 2.66, W 2.81"], "heights_over_the_clean_slab's_highest_atom_but_H_ang": [1.2, 0.79, 0.94, 0.81], "largest_move_of_a_slab_atom_but_H_ang": 0.33, "bader_charge_e": 0.27, "atoms'_Hirshfeld_moments_muB": [0.0, 0.0, 0.0, 0.0], "moment_of_the_cell_muB": 0.0, "work_function_eV": 4.41, "binding_within_the_cluster_lifted_off_and_frozen_eV": 5.92, "binding_of_that_frozen_cluster_to_the_slab_eV": 7.52, "distance_to_its_periodic_image_ang": 5.9, "atoms_from_its_middle_ang": ["Cu 1.42 -0.16 0.27", "Cu -1.02 2.47 -0.14", "Cu -0.82 0.04 0.00", "Cu 0.41 -2.35 -0.13"], "nearest_slab_atoms_ang": ["O 3.06 -0.29 -0.78", "O -2.67 -0.50 -0.86", "O -1.80 -3.07 -0.91", "W 1.34 -1.20 -2.12", "W -0.46 4.00 -2.13", "W -2.21 1.20 -2.07", "W -1.31 -1.39 -2.12", "W 0.45 1.34 -2.02", "W -0.38 -3.98 -2.08", "O 2.00 2.23 -0.88", "O -3.63 2.13 -0.91", "W 2.26 -3.80 -2.04", "W -3.07 3.80 -2.05", "O 1.02 4.79 -0.91", "W 3.31 1.27 -2.11"]}, "heaped": {"shape": "planar", "raised_atoms": 1, "distances_between_neighbours_ang": [2.3, 2.33, 2.51, 2.56], "each_atom's_nearest_in_the_slab_ang": ["W 2.57, W 2.59, W 2.65, O 2.87", "W 2.57, W 2.65, W 2.74, O 2.75", "O 3.82", "W 2.52, W 2.63, O 2.64, W 2.82"], "heights_over_the_clean_slab's_highest_atom_but_H_ang": [0.84, 0.86, 2.77, 0.84], "largest_move_of_a_slab_atom_but_H_ang": 0.12, "bader_charge_e": -0.17, "atoms'_Hirshfeld_moments_muB": [0.0, 0.0, 0.0, 0.0], "moment_of_the_cell_muB": 0.0, "work_function_eV": 4.45, "binding_within_the_cluster_lifted_off_and_frozen_eV": 5.93, "binding_of_that_frozen_cluster_to_the_slab_eV": 7.0, "distance_to_its_periodic_image_ang": 5.9, "atoms_from_its_middle_ang": ["Cu -0.89 2.70 -0.49", "Cu -0.14 0.30 -0.47", "Cu 0.39 -0.87 1.44", "Cu 0.64 -2.14 -0.49"], "nearest_slab_atoms_ang": ["W 1.37 -0.78 -2.48", "W 0.47 1.78 -2.47", "W -2.20 1.61 -2.44", "W -0.38 -3.56 -2.46", "O -1.82 -2.64 -1.31", "W -1.31 -0.97 -2.48", "W -0.47 4.38 -2.50", "O -2.73 -0.08 -1.30", "W 2.25 -3.40 -2.44", "O -3.63 2.54 -1.30", "O 1.98 2.62 -1.30", "O 2.87 0.03 -1.31", "O 3.73 -2.57 -1.30", "O 1.01 5.18 -1.30", "W -3.09 4.20 -2.44"]}, "reacted": {"shape": "planar", "distances_between_neighbours_ang": [2.33, 2.43, 2.47, 2.62], "each_atom's_nearest_in_the_slab_ang": ["O 2.48, W 2.55, W 2.62", "W 2.46, O 2.60, W 2.67", "O 1.88", "W 2.57, W 2.60, W 2.62, O 2.78"], "heights_over_the_clean_slab's_highest_atom_but_H_ang": [0.85, 0.81, 1.09, 0.8], "slab_bonds_parted": {"O–W": 1}, "largest_move_of_a_slab_atom_but_H_ang": 0.95, "bader_charge_e": 0.16, "atoms'_Hirshfeld_moments_muB": [0.0, 0.0, 0.0, 0.0], "moment_of_the_cell_muB": 0.0, "work_function_eV": 4.47, "distance_to_its_periodic_image_ang": 5.9, "atoms_from_its_middle_ang": ["Cu -0.69 0.10 -0.04", "Cu 0.31 -2.32 -0.08", "Cu 1.60 -0.29 0.21", "Cu -1.22 2.51 -0.09"], "nearest_slab_atoms_ang": ["O 3.31 0.05 -0.50", "W 1.00 -1.13 -2.12", "O -2.98 -0.40 -0.85", "W 0.25 1.46 -1.98", "W -2.45 1.30 -2.00", "O -2.08 -2.96 -0.87", "W -0.73 4.11 -2.07", "W -1.61 -1.29 -2.07", "W -0.66 -3.88 -2.02", "O -3.87 2.24 -0.85", "O 1.75 2.39 -0.83", "W 1.98 -3.68 -1.99", "W 3.06 1.40 -2.03", "W -3.33 3.91 -1.99", "O 0.74 4.92 -0.86", "O 3.44 -2.84 -0.83", "W 3.95 -1.17 -1.97"]}}, "lone_adatom": {"binding_against_the_free_atom_eV": {"r²SCAN+rVV10": 3.19, "RPBE": 2.33, "PBEsol": 3.18}, "in_r²SCAN+rVV10": {"each_atom's_nearest_in_the_slab_ang": ["W 2.54, W 2.58, W 2.63, O 2.75"], "heights_over_the_clean_slab's_highest_atom_but_H_ang": [0.77], "largest_move_of_a_slab_atom_but_H_ang": 0.07, "bader_charge_e": -0.02, "atoms'_Hirshfeld_moments_muB": [0.0], "moment_of_the_cell_muB": 0.0, "work_function_eV": 4.77}}, "free_atom's_unpaired_electrons": {"r²SCAN+rVV10": 1.0, "RPBE": 1.0, "PBEsol": 1.0}, "bulk_metal_cohesive_energy_eV": {"r²SCAN+rVV10": 4.14, "RPBE": 3.04, "PBEsol": 4.08}, "clean_slab_in_r²SCAN+rVV10": {"work_function_eV": 5.13}, "other_runs": "Those of the lone adatom, the clean slab and the other references are in this pair's record of two atoms, and each smaller cluster's in its own.", "notes_on_the_results": {"doubts": ["With 4 Cu a learned potential gave a lower structure that came too near its periodic image, such as an endless chain, so a larger cell may hold a lower and longer shape."]}, "run_times": ["relaxations with a learned potential, and not DFT, 5 runs (76 atoms): 1 to 13 s each on one shared H100.", "search for a cluster's structures on the learned potential PET-MAD-S v1.6.0 (76 atoms): 247 s on 8 vCPUs (AMD EPYC).", "search for a cluster's structures on the learned potential PET-OMat-S v1.0.0 (76 atoms): 168 s on 8 vCPUs (AMD EPYC).", "r²SCAN+rVV10 points of a first look at a cluster, in the DFT code, 10 runs (76 atoms): 68 to 128 s each on 8 vCPUs (AMD EPYC, Intel Xeon).", "r²SCAN+rVV10 points of a first look at a cluster (first steps chosen on PET-OMat-S v1.0.0, corrected to them), in the DFT code, 5 runs (76 atoms): 79 to 224 s each on 8 vCPUs (AMD EPYC, Intel Xeon).", "r²SCAN+rVV10 points of a first look at a cluster (first steps chosen on PET-MAD-S v1.6.0, corrected to them), in the DFT code, 5 runs (76 atoms): 79 to 131 s each on 8 vCPUs (AMD EPYC).", "r²SCAN+rVV10 points that relax a cluster (first steps chosen on PET-MAD-S v1.6.0, corrected to them), in the DFT code, 2 runs (76 atoms): 252 to 284 s each on 8 vCPUs (Intel Xeon).", "r²SCAN+rVV10 points that relax a cluster (first steps chosen on PET-OMat-S v1.0.0, corrected to them), in the DFT code, 3 runs (76 atoms): 207 to 421 s each on 8 vCPUs (AMD EPYC).", "r²SCAN+rVV10 points that relax a cluster, with the search for lower states (first steps chosen on PET-OMat-S v1.0.0, corrected to them), in the DFT code, 2 runs (76 atoms): 936 to 947 s each on 16 vCPUs (AMD EPYC).", "r²SCAN+rVV10 points that relax a cluster, with the search for lower states (first steps chosen on PET-MAD-S v1.6.0, corrected to them), in the DFT code (76 atoms): 994 s on 16 vCPUs (AMD EPYC).", "RPBE points that relax a cluster, with the search for lower states (first steps chosen on PET-OMat-S v1.0.0, corrected to them), in the DFT code, 2 runs (76 atoms): 555 to 743 s each on 16 vCPUs (AMD EPYC).", "PBEsol points that relax a cluster, with the search for lower states (first steps chosen on PET-OMat-S v1.0.0, corrected to them), in the DFT code, 2 runs (76 atoms): 571 to 1,131 s each on 16 vCPUs (AMD EPYC).", "r²SCAN+rVV10 single points of a cluster lifted off its slab, with the search for lower states, in the DFT code, 2 runs (4 atoms): 106 to 128 s each on 8 vCPUs (Intel Xeon)."]}